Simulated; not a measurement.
{"property": "how strain changes a point defect's energies", "host": "polar Hf0.5Zr0.5O2 with its cations ordered", "formula": "HfZrO4", "defect": "Si on a site of Hf paired with an interstitial H", "symbol": "Si_Hf–H_i", "method": "Plane-wave PAW DFT, in a supercell of 144 sites with one k-point away from Γ, Gaussian smearing of 0.01 eV and no symmetry, at 0 K and without vibrations, dispersion or spin–orbit coupling. Each charge starts from its own lowest site, structure and spin, which a search of many sites, rebonded shapes and random moves had found in r²SCAN and HSE06, without strain and with an older build. HSE06 relaxed the atoms to 0.005 eV/Å without strain, and to 0.01 at each strain of the series. DD-r²SCAN and r²SCAN each moved the atoms again, without strain. Each method has its own lattice and elastic constants, and its cutoff's middle is 510 eV in HSE06, 570 eV in DD-r²SCAN and 570 eV in r²SCAN. DD-r²SCAN is a dielectric-dependent global hybrid on r²SCAN, whose 20.5% of exact exchange is the inverse of r²SCAN's optical permittivity. Each relaxed cell was searched for lower electronic states. A strained one starts from the unstrained structure and magnetic order, so another form may come lower under strain. Dipoles come from the stress less the perfect supercell's, averaged over the defect's own symmetry. Charged formation energies have Kumagai and Oba's correction, with r²SCAN's static permittivity and its slope in the strain. Their dipoles take the band edge's own slope, in place of the program's estimated offset.", "known_error": "Against measurements, and as a share of their mean size, HSE06 missed the volumes of 12 dopants in Si, Ge, GaAs and diamond by 20% on average, the pressure shifts of 16 levels in Si, Ge, GaAs and InP by 19%, and the traceless dipoles of 6 defects in Si and diamond by 26%, with every clear sign right. Most of those levels' shifts are largely the band's own. No other host was checked, and so no oxide or nitride.", "definitions": "Strain and stress are positive in tension. The conventional cell's a lies along x and its b in the plane of x and y, and tensors are listed as xx, yy, zz, yz, xz and xy. The elastic dipole is minus the formation energy's slope in the strain, with the atoms' chemical potentials fixed. The relaxation volume is that energy's slope in the pressure, where 1 Å³ is 6.24 meV/GPa. It's the crystal's change of volume at a fixed number of sites. An atom's listed neighbours are only its nearest, and may leave out bonds that are over about a tenth longer. A charged defect's values depend on where its electrons go, and have the Fermi level tied to the valence band's top unless they name the conduction band. Where a strain splits either edge, dipoles and slopes take its mean, while the series takes the highest valence state and the lowest conduction one. Under biaxial strain the crystal is a film on the named plane with a free face, and under uniaxial stress a bar along the named direction with free sides, both by linear elasticity. The values hold only for the printed form and its copies under the host's symmetry. Any form on an unlike site or along an unlike bond wasn't strained, though it can lie close in energy and have slopes of the other sign.", "notes": [], "host_crystal": {"space_group": "Pc", "a_b_c_Å": {"HSE06": [5.256, 5.046, 5.072], "DD-r²SCAN": [5.242, 5.034, 5.059], "r²SCAN": [5.265, 5.051, 5.078]}, "β_in_HSE06_degrees": 90.2, "volume_per_atom_Å3": {"HSE06": 11.21, "DD-r²SCAN": 11.13, "r²SCAN": 11.25}, "bulk_modulus_GPa": {"HSE06": 215, "DD-r²SCAN": 227, "r²SCAN": 214}, "elastic_constants_in_HSE06_GPa": {"C11": 370, "C12": 141, "C13": 105, "C22": 415, "C23": 132, "C25": 3, "C33": 406, "C35": 3, "C44": 95, "C46": -2, "C55": 88, "C66": 130}, "band_gap_eV": {"HSE06": 5.63, "DD-r²SCAN": 6.36, "r²SCAN": 4.47}, "gap_under_pressure_meV_per_GPa": {"HSE06": 10.9, "DD-r²SCAN": 13.5, "r²SCAN": 13.0}, "dipole_to_add_per_unit_charge_for_the_conduction_band_in_HSE06_eV": [-0.3, 3.6, 4.3, 0.0, 0.6, 0.0]}, "states": [{"charge": 1, "net_spin_μB": 0, "structure_in_HSE06": {"point_group_within_0.1_Å": "1", "in_words": "One Si has 6 O at 1.77 to 1.88 Å, and lies 0.47 Å from a site of Hf, which in the perfect crystal has 7 neighbours at a mean 2.15 Å. One H lies between the sites, with 1 O at 0.97 Å. One O has 1 H at 0.97 Å and 1 Si at 1.81 Å, and lies 0.60 Å from a site of O, which in the perfect crystal has 3 neighbours at a mean 2.11 Å. The host's other largest moves are O by 0.41 Å, O by 0.36 Å and O by 0.34 Å.", "nearest_atoms_Å": ["Si 0.98 0.56 0.61", "O -0.13 -0.58 -0.24", "H -0.86 0.03 -0.40", "O 1.14 -0.44 2.07", "O 2.33 -0.38 -0.16", "O 1.96 1.75 1.57", "O 1.42 1.70 -0.77", "O -1.23 1.71 -1.11", "O -0.46 1.50 1.35"]}, "Bader_charges_and_volumes_in_HSE06": "Si +3.29 e and 2.8 Å³; H +0.61 e and 1.3 Å³; O -1.44 e and 13.0 Å³; the perfect host's Hf +2.78 e and 9.7 Å³; the perfect host's O -1.38 e and 11.9 Å³; the perfect host's Zr +2.74 e and 9.8 Å³", "elastic_dipole_eV": {"HSE06": [7.7, -10.2, -3.9, -3.9, 5.7, 1.1], "DD-r²SCAN": [6.7, -10.4, -4.4, -4.1, 6.1, 1.0], "r²SCAN": [7.0, -9.3, -3.9, -3.7, 5.9, 0.8]}, "relaxation_volume_Å3": {"HSE06": -1.1, "DD-r²SCAN": -1.6, "r²SCAN": -1.2}, "relaxation_volume_with_the_Fermi_level_at_the_conduction_band_Å3": {"HSE06": 0.7, "DD-r²SCAN": 0.5, "r²SCAN": 0.9}, "slopes_of_the_formation_energy": {"meV_per_%_of_biaxial_strain": {"(0 0 1)": {"HSE06": 3, "DD-r²SCAN": 11, "r²SCAN": -1}}, "meV_per_%_of_strain_under_uniaxial_stress": {"[1 0 0]": {"HSE06": -113, "DD-r²SCAN": -107, "r²SCAN": -106}}}}, {"charge": -1, "net_spin_μB": 0, "structure_in_HSE06": {"point_group_within_0.1_Å": "1", "in_words": "One H has 1 Si at 1.40 Å, and lies 0.66 Å from a site of Hf, which in the perfect crystal has 7 neighbours at a mean 2.15 Å. One Si has 1 H at 1.40 Å and 3 O at 1.64 to 1.66 Å, and lies 0.76 Å from a site of Hf, which in the perfect crystal has 7 neighbours at a mean 2.15 Å. The host's other largest moves are O by 0.40 Å and O by 0.33 Å.", "nearest_atoms_Å": ["H -0.21 -0.65 -0.16", "Si 0.21 0.65 0.16", "O -0.82 1.73 -0.51", "O 0.47 1.00 1.75", "O 1.67 0.97 -0.57", "O -1.82 -1.27 -1.33", "O 1.26 -1.68 -1.36"]}, "Bader_charges_and_volumes_in_HSE06": "H -0.67 e and 6.4 Å³; Si +3.16 e and 3.3 Å³", "elastic_dipole_eV": {"HSE06": [8.5, 13.5, 9.3, 0.1, 0.1, 0.1], "DD-r²SCAN": [9.2, 13.7, 9.6, 0.1, 0.0, 0.0], "r²SCAN": [8.8, 13.1, 9.2, 0.0, 0.0, 0.0]}, "relaxation_volume_Å3": {"HSE06": 7.6, "DD-r²SCAN": 7.5, "r²SCAN": 7.6}, "relaxation_volume_with_the_Fermi_level_at_the_conduction_band_Å3": {"HSE06": 5.8, "DD-r²SCAN": 5.3, "r²SCAN": 5.5}, "slopes_of_the_formation_energy": {"meV_per_%_of_biaxial_strain": {"(0 0 1)": {"HSE06": -166, "DD-r²SCAN": -171, "r²SCAN": -164}}, "meV_per_%_of_strain_under_uniaxial_stress": {"[1 0 0]": {"HSE06": -31, "DD-r²SCAN": -34, "r²SCAN": -32}}}}], "levels": [{"transition": "(+1/-1)", "above_the_valence_band_eV": {"HSE06": 3.64, "DD-r²SCAN": 3.99, "r²SCAN": 2.8}, "growth_of_its_distance_from_the_valence_band_meV_per_GPa": {"HSE06": 27, "DD-r²SCAN": 28, "r²SCAN": 27}, "growth_of_its_distance_from_the_conduction_band_meV_per_GPa": {"HSE06": -16, "DD-r²SCAN": -15, "r²SCAN": -14}}], "agreement_of_the_methods": "Each of the defect's volumes and slopes has 3 methods. Of the 10 that aren't close to zero, they differ on the sign of 1 (the biaxial slope for the charge +1 on (0 0 1)), and their range is a median 9% of the largest size. They agree on the order of the charges' volumes.", "series_in_HSE06": {"hydrostatic_pressure": {"volume_change_%": [-1.5, 0.0, 1.5], "pressure_GPa": [3.38, 0.0, -3.06], "band_gap_eV": [5.668, 5.627, 5.598], "charge_+1": {"change_in_formation_energy_meV": [-31, 0, 4], "the_same_at_the_conduction_band_meV": [10, 0, -25], "mean_distance_from_Si_to_its_6_nearest_O_Å": [1.819, 1.822, 1.825], "mean_distance_from_H_to_its_1_nearest_O_Å": [0.974, 0.971, 0.969]}, "charge_-1": {"change_in_formation_energy_meV": [153, 0, -151], "mean_distance_from_H_to_its_1_nearest_Si_Å": [1.399, 1.404, 1.408], "mean_distance_from_Si_to_its_1_nearest_H_Å": [1.399, 1.404, 1.408]}, "(+1/-1)_above_the_valence_band_eV": [3.731, 3.639, 3.561]}, "biaxial_strain_on_(0 0 1)": {"strain_%": [-2.0, -1.0, 0.0, 1.0, 2.0], "stress_GPa": [-10.21, -4.89, 0.0, 4.36, 8.01], "volume_change_per_unit_strain": 1.42, "band_gap_eV": [5.648, 5.638, 5.627, 5.625, 5.643], "rise_of_the_valence_top_beyond_its_mean_slope_meV": [0, -1, 0, -4, -19], "charge_+1": {"change_in_formation_energy_meV": [-92, -25, 0, -29, -117], "the_same_at_the_conduction_band_meV": [-70, -13, 0, -31, -101], "mean_distance_from_Si_to_its_6_nearest_O_Å": [1.818, 1.82, 1.822, 1.823, 1.824], "mean_distance_from_H_to_its_1_nearest_O_Å": [0.981, 0.976, 0.971, 0.969, 0.967]}, "charge_-1": {"change_in_formation_energy_meV": [274, 153, 0, -174, -358], "mean_distance_from_H_to_its_1_nearest_Si_Å": [1.394, 1.399, 1.404, 1.409, 1.414], "mean_distance_from_Si_to_its_1_nearest_H_Å": [1.394, 1.399, 1.404, 1.409, 1.414]}, "(+1/-1)_above_the_valence_band_eV": [3.822, 3.728, 3.639, 3.566, 3.518]}, "uniaxial_stress_along_[1 0 0]": {"strain_%": [-1.0, 0.0, 1.0], "stress_GPa": [-3.24, 0.0, 2.98], "volume_change_per_unit_strain": 0.55, "band_gap_eV": [5.607, 5.627, 5.648], "charge_+1": {"change_in_formation_energy_meV": [102, 0, -127], "the_same_at_the_conduction_band_meV": [83, 0, -106], "mean_distance_from_Si_to_its_6_nearest_O_Å": [1.823, 1.822, 1.821], "mean_distance_from_H_to_its_1_nearest_O_Å": [0.97, 0.971, 0.974]}, "charge_-1": {"change_in_formation_energy_meV": [28, 0, -34], "mean_distance_from_H_to_its_1_nearest_Si_Å": [1.401, 1.404, 1.406], "mean_distance_from_Si_to_its_1_nearest_H_Å": [1.401, 1.404, 1.406]}, "(+1/-1)_above_the_valence_band_eV": [3.602, 3.639, 3.685]}}, "run_times": ["HSE06 relaxation and search for lower states of the perfect supercell, in the DFT code (144 atoms): 38 s on one H100.", "HSE06 relaxation and search for lower states, in the DFT code, 2 runs (145 atoms): 40 to 42 s each on one H200.", "HSE06 relaxations and searches for lower states under strain of the perfect supercell, in the DFT code, 2 runs (144 atoms): 71 to 140 s each on one H200.", "HSE06 relaxations and searches for lower states under strain of the perfect supercell, in the DFT code (144 atoms): 72 s on one H100.", "HSE06 relaxations and searches for lower states under strain, in the DFT code, 2 runs (145 atoms): 254 to 293 s each on one H200.", "DD-r²SCAN relaxation and search for lower states of the perfect supercell, in the DFT code (144 atoms): 51 s on one H100.", "DD-r²SCAN relaxation and search for lower states, in the DFT code, 2 runs (145 atoms): 48 to 54 s each on one H200.", "r²SCAN relaxation and search for lower states of the perfect supercell, in the DFT code (144 atoms): 185 s on 8 vCPUs (AMD EPYC).", "r²SCAN relaxation and search for lower states, in the DFT code, 2 runs (145 atoms): 244 to 281 s each on 8 vCPUs (AMD EPYC, Intel Xeon)."]}